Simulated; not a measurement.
{"property": "how strain changes a point defect's energies", "host": "β-Ga2O3", "formula": "Ga2O3", "defect": "Ge on a site of Ga paired with Zn on a site of Ga", "symbol": "Ge_Ga–Zn_Ga", "method": "Plane-wave PAW DFT, in a supercell of 170 sites with one k-point away from Γ, Gaussian smearing of 0.01 eV and no symmetry, at 0 K and without vibrations, dispersion or spin–orbit coupling. Each charge starts from its own lowest site, structure and spin, which a search of many sites, rebonded shapes and random moves had found in r²SCAN and HSE06, without strain and with an older build. HSE06 relaxed the atoms to 0.005 eV/Å without strain, and to 0.01 at each strain of the series. DD-r²SCAN and r²SCAN each moved the atoms again, without strain. Each method has its own lattice and elastic constants, and its cutoff's middle is 510 eV in HSE06, 570 eV in DD-r²SCAN and 570 eV in r²SCAN. DD-r²SCAN is a dielectric-dependent global hybrid on r²SCAN, whose 26.5% of exact exchange is the inverse of r²SCAN's optical permittivity. G₀W₀ gives only the slope of the host's gap, on r²SCAN's orbitals and lattice and among 4×2×2 k-points, and warned that its gap or screening isn't converged. Each relaxed cell was searched for lower electronic states, with an open shell's net spin held. A strained one starts from the unstrained structure and magnetic order, so another form may come lower under strain. Dipoles come from the stress less the perfect supercell's, averaged over the defect's own symmetry. Charged formation energies have Kumagai and Oba's correction, with r²SCAN's static permittivity and its slope in the strain. Their dipoles take the band edge's own slope, in place of the program's estimated offset.", "known_error": "Against measurements, and as a share of their mean size, HSE06 missed the volumes of 12 dopants in Si, Ge, GaAs and diamond by 20% on average, the pressure shifts of 16 levels in Si, Ge, GaAs and InP by 19%, and the traceless dipoles of 6 defects in Si and diamond by 26%, with every clear sign right. Most of those levels' shifts are largely the band's own. No other host was checked, and so no oxide or nitride.", "definitions": "Strain and stress are positive in tension. The conventional cell's a lies along x and its b in the plane of x and y, and tensors are listed as xx, yy, zz, yz, xz and xy. The elastic dipole is minus the formation energy's slope in the strain, with the atoms' chemical potentials fixed. The relaxation volume is that energy's slope in the pressure, where 1 Å³ is 6.24 meV/GPa. It's the crystal's change of volume at a fixed number of sites. An atom's listed neighbours are only its nearest, and may leave out bonds that are over about a tenth longer. A charged defect's values depend on where its electrons go, and have the Fermi level tied to the valence band's top unless they name the conduction band. Where a strain splits either edge, dipoles and slopes take its mean, while the series takes the highest valence state and the lowest conduction one. Under biaxial strain the crystal is a film on the named plane with a free face, and under uniaxial stress a bar along the named direction with free sides, both by linear elasticity. The values hold only for the printed form and its copies under the host's symmetry. Any form on an unlike site or along an unlike bond wasn't strained, though it can lie close in energy and have slopes of the other sign.", "notes": ["At the charge +2: In the search this pair lay above its separated parts at every Fermi level, so it isn't bound, and would last only while they can't move.", "All the methods share a supercell and k-point that needn't have the host's symmetry. Where an unpaired electron has nearly equal orbitals to choose from, that can pick one or turn the dipole."], "host_crystal": {"space_group": "C2/m", "a_b_c_Å": {"HSE06": [12.279, 3.042, 5.808], "DD-r²SCAN": [12.163, 3.017, 5.77], "r²SCAN": [12.256, 3.04, 5.809]}, "β_in_HSE06_degrees": 103.8, "volume_per_atom_Å3": {"HSE06": 10.53, "DD-r²SCAN": 10.28, "r²SCAN": 10.51}, "bulk_modulus_GPa": {"HSE06": 181, "DD-r²SCAN": 197, "r²SCAN": 181}, "elastic_constants_in_HSE06_GPa": {"C11": 246, "C12": 127, "C13": 135, "C15": -19, "C22": 357, "C23": 81, "C25": 14, "C33": 358, "C35": 8, "C44": 52, "C46": 18, "C55": 76, "C66": 99}, "band_gap_eV": {"HSE06": 4.19, "DD-r²SCAN": 5.74, "r²SCAN": 3.02}, "gap_under_pressure_meV_per_GPa": {"HSE06": 46.3, "DD-r²SCAN": 44.7, "r²SCAN": 45.0, "G₀W₀": 53.8}, "dipole_to_add_per_unit_charge_for_the_conduction_band_in_HSE06_eV": [8.4, 7.8, 9.0, 0.0, -0.6, 0.0]}, "states": [{"charge": 2, "net_spin_μB": 2, "structure_in_HSE06": {"point_group_within_0.04_Å": "1", "in_words": "One Ge has 4 O at 1.74 to 1.78 Å, and lies on a site of Ga, which in the perfect crystal has 4 neighbours at a mean 1.84 Å. One Zn has 4 O at 1.87 to 1.96 Å, and lies 0.18 Å from a site of Ga, which in the perfect crystal has 4 neighbours at a mean 1.84 Å. The largest moments, in μB, are 0.82 on O, 0.64 on O and 0.26 on O.", "nearest_atoms_Å": ["Ge 0.03 1.50 -0.09", "Zn -0.03 -1.50 0.09", "O 1.02 0.10 0.20", "O -0.42 1.49 -1.79", "O 0.96 2.98 0.19", "O -1.27 1.50 1.13", "O -1.42 -1.55 1.34", "O -0.35 -1.57 -1.84", "O 0.99 -3.14 0.42", "O 0.48 -3.08 2.73"]}, "Bader_charges_and_volumes_in_HSE06": "Ge +2.52 e and 7.5 Å³; Zn +1.38 e and 9.9 Å³; the perfect host's Ga +2.01 e and 7.7 Å³; the perfect host's O -1.34 e and 12.4 Å³", "elastic_dipole_eV": {"HSE06": [6.3, 6.8, 1.9, -0.6, 1.7, 0.2], "r²SCAN": [3.8, 4.1, 0.5, -0.3, 1.7, 0.1]}, "relaxation_volume_Å3": {"HSE06": 4.7, "DD-r²SCAN": 4.7, "r²SCAN": 2.7}, "relaxation_volume_with_the_Fermi_level_at_the_conduction_band_Å3": {"HSE06": 19.5, "DD-r²SCAN": 19.0, "r²SCAN": 17.1}, "slopes_of_the_formation_energy": {"meV_per_%_of_biaxial_strain": {"(0 0 1)": {"HSE06": -122, "DD-r²SCAN": -116, "r²SCAN": -78}}, "meV_per_%_of_strain_under_uniaxial_stress": {"[1 0 0]": {"HSE06": -43, "DD-r²SCAN": -37, "r²SCAN": -30}}}}, {"charge": 1, "net_spin_μB": 1, "structure_in_HSE06": {"point_group_within_0.04_Å": "1", "in_words": "One Zn has 4 O at 1.87 to 2.01 Å, and lies on a site of Ga, which in the perfect crystal has 4 neighbours at a mean 1.84 Å. One Ge has 4 O at 1.73 to 1.78 Å, and lies on a site of Ga, which in the perfect crystal has 4 neighbours at a mean 1.84 Å. The largest moments, in μB, are 0.68 on O.", "nearest_atoms_Å": ["Zn -0.07 -1.50 0.00", "Ge 0.07 1.50 0.00", "O 1.04 0.09 0.30", "O -0.40 1.50 -1.69", "O 0.99 2.98 0.27", "O -1.24 1.51 1.21", "O -0.42 -1.55 -1.84", "O -1.38 -1.55 1.40", "O 1.02 -3.12 0.48"]}, "Bader_charges_and_volumes_in_HSE06": "Zn +1.36 e and 10.0 Å³; Ge +2.51 e and 7.4 Å³", "elastic_dipole_eV": {"HSE06": [5.6, 3.7, 0.3, -0.3, 0.9, 0.2], "DD-r²SCAN": [5.3, 3.7, 1.6, -0.2, 1.0, 0.1], "r²SCAN": [3.6, 2.6, -0.1, -0.2, 0.8, 0.1]}, "relaxation_volume_Å3": {"HSE06": 3.2, "DD-r²SCAN": 3.1, "r²SCAN": 2.1}, "relaxation_volume_with_the_Fermi_level_at_the_conduction_band_Å3": {"HSE06": 10.6, "DD-r²SCAN": 10.3, "r²SCAN": 9.3}, "slopes_of_the_formation_energy": {"meV_per_%_of_biaxial_strain": {"(0 0 1)": {"HSE06": -93, "DD-r²SCAN": -82, "r²SCAN": -63}}, "meV_per_%_of_strain_under_uniaxial_stress": {"[1 0 0]": {"HSE06": -48, "DD-r²SCAN": -41, "r²SCAN": -31}}}}, {"charge": 0, "net_spin_μB": 0, "structure_in_HSE06": {"point_group_within_0.1_Å": "1", "in_words": "One Ge has 4 O at 1.73 to 1.78 Å, and lies on a site of Ga, which in the perfect crystal has 4 neighbours at a mean 1.84 Å. One Zn has 4 O at 1.91 to 1.98 Å, and lies on a site of Ga, which in the perfect crystal has 4 neighbours at a mean 1.84 Å.", "nearest_atoms_Å": ["Ge 0.03 -1.53 0.00", "Zn -0.03 1.53 0.00", "O 1.01 -0.13 0.30", "O -0.45 -1.54 -1.70", "O 0.95 -3.01 0.26", "O -1.28 -1.55 1.20", "O -0.48 1.51 -1.85", "O 1.05 3.08 0.33", "O -1.40 1.51 1.39"]}, "Bader_charges_and_volumes_in_HSE06": "Ge +2.51 e and 7.5 Å³; Zn +1.35 e and 10.0 Å³", "elastic_dipole_eV": {"HSE06": [1.8, 1.8, 1.7, 0.0, 0.1, 0.0], "DD-r²SCAN": [1.8, 1.8, 1.6, 0.0, 0.2, 0.0], "r²SCAN": [1.6, 1.5, 1.4, 0.0, 0.2, 0.0]}, "relaxation_volume_Å3": {"HSE06": 1.6, "DD-r²SCAN": 1.4, "r²SCAN": 1.4}, "slopes_of_the_formation_energy": {"meV_per_%_of_biaxial_strain": {"(0 0 1)": {"HSE06": -27, "DD-r²SCAN": -26, "r²SCAN": -23}}, "meV_per_%_of_strain_under_uniaxial_stress": {"[1 0 0]": {"HSE06": -8, "DD-r²SCAN": -8, "r²SCAN": -8}}}}], "levels": [{"transition": "(+2/+1)", "notes": ["In r²SCAN it lies outside the gap."], "above_the_valence_band_eV": {"HSE06": 0.3, "DD-r²SCAN": 1.05, "r²SCAN": -0.33}, "growth_of_its_distance_from_the_valence_band_meV_per_GPa": {"HSE06": -9, "DD-r²SCAN": -10, "r²SCAN": -4}, "growth_of_its_distance_from_the_conduction_band_meV_per_GPa": {"HSE06": 56, "DD-r²SCAN": 54, "r²SCAN": 49}}, {"transition": "(+1/0)", "above_the_valence_band_eV": {"HSE06": 0.72, "DD-r²SCAN": 1.43, "r²SCAN": 0.09}, "growth_of_its_distance_from_the_valence_band_meV_per_GPa": {"HSE06": -10, "DD-r²SCAN": -11, "r²SCAN": -4}, "growth_of_its_distance_from_the_conduction_band_meV_per_GPa": {"HSE06": 56, "DD-r²SCAN": 55, "r²SCAN": 49}}], "agreement_of_the_methods": "Each of the defect's volumes and slopes has 3 methods. Of the 14 that aren't close to zero, they agree on every sign, and their range is a median 31% of the largest size. They agree on the order of the charges' volumes.", "series_in_HSE06": {"hydrostatic_pressure": {"volume_change_%": [-1.5, 0.0, 1.5], "pressure_GPa": [2.8, 0.0, -2.63], "band_gap_eV": [4.316, 4.19, 4.065], "charge_+2": {"change_in_formation_energy_meV": [78, 0, -82], "the_same_at_the_conduction_band_meV": [329, 0, -332], "mean_distance_from_Ge_to_its_4_nearest_O_Å": [1.756, 1.761, 1.765], "mean_distance_from_Zn_to_its_4_nearest_O_Å": [1.917, 1.927, 1.937]}, "charge_+1": {"change_in_formation_energy_meV": [53, 0, -55], "the_same_at_the_conduction_band_meV": [179, 0, -180], "mean_distance_from_Zn_to_its_4_nearest_O_Å": [1.931, 1.941, 1.951], "mean_distance_from_Ge_to_its_4_nearest_O_Å": [1.756, 1.76, 1.764]}, "charge_0": {"change_in_formation_energy_meV": [26, 0, -28], "mean_distance_from_Ge_to_its_4_nearest_O_Å": [1.755, 1.76, 1.764], "mean_distance_from_Zn_to_its_4_nearest_O_Å": [1.929, 1.938, 1.948]}, "(+2/+1)_above_the_valence_band_eV": [0.278, 0.302, 0.329], "(+1/0)_above_the_valence_band_eV": [0.697, 0.725, 0.752]}, "biaxial_strain_on_(0 0 1)": {"strain_%": [-2.0, -1.0, 0.0, 1.0, 2.0], "stress_GPa": [-7.17, -3.62, 0.0, 3.62, 7.17], "volume_change_per_unit_strain": 1.39, "band_gap_eV": [4.386, 4.293, 4.19, 4.038, 3.861], "rise_of_the_valence_top_beyond_its_mean_slope_meV": [-2, -1, 0, 41, 98], "charge_+2": {"change_in_formation_energy_meV": [214, 116, 0, -45, -65], "the_same_at_the_conduction_band_meV": [606, 321, 0, -349, -723], "mean_distance_from_Ge_to_its_4_nearest_O_Å": [1.755, 1.757, 1.761, 1.764, 1.768], "mean_distance_from_Zn_to_its_4_nearest_O_Å": [1.909, 1.918, 1.927, 1.937, 1.947]}, "charge_+1": {"change_in_formation_energy_meV": [154, 86, 0, -57, -106], "the_same_at_the_conduction_band_meV": [350, 188, 0, -209, -435], "mean_distance_from_Zn_to_its_4_nearest_O_Å": [1.927, 1.933, 1.941, 1.95, 1.959], "mean_distance_from_Ge_to_its_4_nearest_O_Å": [1.754, 1.757, 1.76, 1.764, 1.767]}, "charge_0": {"change_in_formation_energy_meV": [44, 24, 0, -29, -62], "mean_distance_from_Ge_to_its_4_nearest_O_Å": [1.754, 1.757, 1.76, 1.763, 1.767], "mean_distance_from_Zn_to_its_4_nearest_O_Å": [1.923, 1.93, 1.938, 1.948, 1.957]}, "(+2/+1)_above_the_valence_band_eV": [0.242, 0.272, 0.302, 0.291, 0.261], "(+1/0)_above_the_valence_band_eV": [0.615, 0.663, 0.725, 0.753, 0.768]}, "uniaxial_stress_along_[1 0 0]": {"strain_%": [-1.0, 0.0, 1.0], "stress_GPa": [-1.6, 0.0, 1.59], "volume_change_per_unit_strain": 0.39, "band_gap_eV": [4.221, 4.19, 4.157], "charge_+2": {"change_in_formation_energy_meV": [40, 0, -40], "the_same_at_the_conduction_band_meV": [102, 0, -106], "mean_distance_from_Ge_to_its_4_nearest_O_Å": [1.76, 1.761, 1.762], "mean_distance_from_Zn_to_its_4_nearest_O_Å": [1.925, 1.927, 1.929]}, "charge_+1": {"change_in_formation_energy_meV": [46, 0, -47], "the_same_at_the_conduction_band_meV": [77, 0, -80], "mean_distance_from_Zn_to_its_4_nearest_O_Å": [1.94, 1.941, 1.942], "mean_distance_from_Ge_to_its_4_nearest_O_Å": [1.759, 1.76, 1.761]}, "charge_0": {"change_in_formation_energy_meV": [7, 0, -8], "mean_distance_from_Ge_to_its_4_nearest_O_Å": [1.759, 1.76, 1.761], "mean_distance_from_Zn_to_its_4_nearest_O_Å": [1.937, 1.938, 1.94]}, "(+2/+1)_above_the_valence_band_eV": [0.308, 0.302, 0.295], "(+1/0)_above_the_valence_band_eV": [0.686, 0.725, 0.763]}}, "run_times": ["HSE06 relaxation and search for lower states of the perfect supercell, in the DFT code (170 atoms): 29 s on one H200.", "HSE06 relaxation and search for lower states, in the DFT code, 3 runs (170 atoms): 31 to 52 s each on one H100.", "HSE06 relaxations and searches for lower states under strain of the perfect supercell, in the DFT code, 2 runs (170 atoms): 53 to 57 s each on one H200.", "HSE06 relaxations and searches for lower states under strain of the perfect supercell, in the DFT code (170 atoms): 91 s on one H100.", "HSE06 relaxations and searches for lower states under strain, in the DFT code, 3 runs (170 atoms): 189 to 299 s each on one H100.", "DD-r²SCAN relaxation and search for lower states of the perfect supercell, in the DFT code (170 atoms): 42 s on one H200.", "DD-r²SCAN relaxation and search for lower states, in the DFT code, 3 runs (170 atoms): 40 to 60 s each on one H100.", "r²SCAN relaxation and search for lower states of the perfect supercell, in the DFT code (170 atoms): 139 s on 8 vCPUs (AMD EPYC).", "r²SCAN relaxation and search for lower states, in the DFT code, 3 runs (170 atoms): 256 to 755 s each on 8 vCPUs (AMD EPYC 9755)."]}